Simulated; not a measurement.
{"what": "One Cl atom of 5 eV hits a rearranged form of bare β-Si₃N₄(0001), along the normal, as an ion from a plasma would", "aimed_at": "point 1 of an evenly scattered sequence", "series": "Other records change one of the energy, the projectile, the angle, the aim and the surface.", "method": "Born–Oppenheimer dynamics on r²SCAN forces from plane-wave PAW DFT in VASP, at a cutoff of 400 eV, with the PAW files Si_GW, N_GW_new, H_GW and Cl_h, the Γ point, Gaussian smearing of 0.08 eV and no dipole correction. Our script moved the atoms by velocity Verlet, with a varying time step. The slab was relaxed in r²SCAN, to forces of 0.02 eV/Å, and starts at rest, with no thermal or zero-point motion. The Cl arrives as a neutral atom with 5 eV far from the surface, and stands for an ion that has been neutralised on its way in. It starts spin-polarised, and the total spin is free to change. The atoms at the slab's back are on weak springs, with friction and a mass of at least 16 daltons, so that they take up the shock as a deep solid would. Atoms over 4.9 Å to the side of the first contact have a weaker friction, which takes up what would have spread sideways, unless the projectile has touched them or they're off their sites. Spin-polarised states are tried as atoms come loose. They're also tried every 70 steps while a bond is broken. If a trial's state is lower, and the atom or group that gains the moment is loose, that gets the difference back as motion, having been pulled back by too high a state. Otherwise the difference is lost. Whatever comes clear of the slab is taken out of the cell, and its energy is corrected for the rest of its way by calculating it and the slab apart. The run ends 60 fs after the last atom had 1 eV or was on its way out, or at a limit of time or steps. It goes on for up to 510 fs after the hardest collision while a halogen, or a projectile heavier than He, is driven in and most of the energy is potential, since it may then rebound. If a bond has changed, an atom other than H is over 2 Å from its place, or the slab has gained or lost an atom, it's then relaxed with its back held, which is a sudden quench.", "surface": "The slab was cut from the bulk crystal, with five atomic planes. Its lowest layers are held at the bulk's places, and their cut bonds are capped with H. Its top was annealed with the learned potential PET-MAD-S 1.6, and r²SCAN+rVV10 then chose among several forms. This is the cleaved face, whose threefold Si and twofold N atoms have states in the gap. The crystal's own narrow channels run straight through the slab, to its held back. All that, and any count in its name, describes the surface as it was first made. A further search with nothing added, on learned potentials and then in DFT, found a rearranged form, which is the start here. Its energy against the first, in eV a cell, is -1.51 in r²SCAN+rVV10, -1.93 in RPBE and -1.71 in rev-vdW-DF2. Back bonds broken: 3 Si–N. New ones: 9 Si–N. Pairs of tetrahedra that share an edge, which may be unusually reactive: 9, against 0 at first. A real surface needn't have this form. The cell is Si₄₅N₆₀H₁₈, over 150 Å², and 7.5 Å thick. Here only 60 atoms count as its back, and the rest are free.", "known_errors": "This is one trajectory, and no yield or mean. The first collision changes smoothly with the aim and the energy, but what leaves and what damage stays can change wholly with a shift of a few tenths of an Å, as a real surface's vibrations would bring. The surface is undamaged, where one under a plasma is soon disordered. The electrons stay in their ground state, so an ion's neutralisation energy and any heating of the electrons are left out. Along the part of its path that lies no more than 1 Å outside the slab, Lindhard and Scharff's formula puts the projectile's loss to them at 0.5 eV (10% of its energy), which is only a rough guide for so slow an atom, and ignores the slab's gap, which should lessen it. The usual cells' sizes and frictions were tested with the learned potential NEP89 and a ZBL repulsion, on 780 impacts of Ar at 25 to 75 eV on 13 surfaces, against cells of about 800 to 1,500 atoms, which for the amorphous ones were wider but no deeper. The projectile's fate was the same in 97%, and the energy that it kept differed by a mean 0.4% of the impact's. Where either cell lost an atom off its top, both lost as many in about 70%. The counts of broken bonds differed by 28% of their mean. This sort of impact hasn't been checked against measurements.", "doubts": ["Some of these results are doubtful; see the notes after them."], "depths": "Depths count down from the host's top, which is the highest atom of its own elements in the slab at rest, outside any loose molecule, and are negative above that. Bonds are judged by distance.", "first_atoms_near_the_line_of_flight_in_r²SCAN": [{"atom": "N", "depth_Å": 0.78, "off_the_line_by_Å": 1.78, "bonded_to": "3 Si", "its_shortest_bond_Å": 1.73, "Bader_charge_e": -2.25}, {"atom": "Si", "depth_Å": 1.86, "off_the_line_by_Å": 0.46, "bonded_to": "4 N", "its_shortest_bond_Å": 1.73, "Bader_charge_e": 3.04}, {"atom": "N", "depth_Å": 1.71, "off_the_line_by_Å": 1.51, "bonded_to": "3 Si", "its_shortest_bond_Å": 1.77, "Bader_charge_e": -2.27}, {"atom": "N", "depth_Å": 1.88, "off_the_line_by_Å": 1.54, "bonded_to": "3 Si", "its_shortest_bond_Å": 1.77, "Bader_charge_e": -2.28}], "outcome_in_r²SCAN": "The Cl stays, and once relaxed lies 1.2 Å above the host's top, bonded to 1 Si (2.04 Å). Nothing leaves within 257 fs. Once relaxed, the slab's remaining atoms are within 0.4 Å of their places, and no bond between them is broken or new.", "the_trajectory_in_r²SCAN": {"fs": 257, "steps": 104, "the_projectile's_greatest_depth_Å": 0.2, "its_closest_approaches_Å": {"N": 2.08, "Si": 1.84}, "greatest_kinetic_energy_of_one_of_the_slab's_atoms_eV": {"Si": {"in_the_trajectory": 0.71, "from_a_head-on_collision_of_two_free_atoms": 4.93}, "N": {"in_the_trajectory": 0.44, "from_a_head-on_collision_of_two_free_atoms": 4.06}}, "where_the_energy_is_at_the_end_eV": {"the_motion_of_all_that_left": 0.0, "the_motion_of_all_that_stayed": 1.72, "potential_energy": -0.23, "taken_up_by_friction": 3.63, "lost_by_the_total's_error": -0.12}, "some_steps": {"columns": ["fs", "the projectile's depth, Å", "its kinetic energy, eV", "its nearest atom, Å", "the slab's kinetic energy, eV", "the potential energy, eV"], "rows": [[1.3, -2.13, 5.36, "N 3.41", 0.0, -0.36], [12.9, -1.5, 5.62, "N 2.89", 0.03, -0.64], [24.1, -0.87, 5.77, "N 2.43", 0.11, -0.87], [35.8, -0.25, 4.3, "N 2.10", 0.36, 0.36], [47.1, 0.15, 0.86, "Si 1.84", 1.26, 2.94], [61.1, 0.12, 1.07, "Si 2.21", 1.89, 2.06], [80.2, -0.39, 2.38, "Si 2.25", 1.38, 1.01], [97.5, -0.91, 2.38, "Si 2.22", 2.31, -0.26], [115.0, -1.33, 2.09, "Si 2.13", 2.71, -0.62], [136.6, -1.68, 1.57, "Si 2.14", 2.68, -0.45], [189.9, -1.84, 0.49, "Si 2.16", 2.21, -0.05], [232.0, -1.75, 0.19, "Si 2.24", 1.43, 0.25]]}}, "the_hardest_collision": {"about": "The step with the greatest force on the projectile, before anything had left. Its potential energy counts from the slab at rest and the projectile far away, and is a single point in each method on r²SCAN's structures.", "fs": 47.1, "depth_Å": 0.15, "nearest_atom": "Si", "distance_Å": 1.84, "r²SCAN_force_eV_per_Å": 13.5, "the_projectile's_kinetic_energy_eV": 0.86, "potential_energy_eV": {"r²SCAN": 2.92, "r²SCAN+rVV10": 2.73, "PBEsol": 2.4, "RPBE": 3.47}, "the_methods'_spread": "1.07 eV, which is 21% of the impact's energy"}, "afterwards": {"about": "The slab was relaxed in r²SCAN to forces of 0.06 eV/Å, which can leave a few tenths of an eV of strain. The lasting energy is that of this slab over the untouched slab's and the free projectile's. The other methods' are single points on r²SCAN's structures.", "lasting_energy_eV (negative is downhill)": {"r²SCAN": -3.3, "r²SCAN+rVV10": -3.42, "PBEsol": -3.29, "RPBE": -2.81}, "methods_on_its_sign": "they agree", "net_moment_before_and_after_μB": [0.0, 1.0], "the_projectile's_place": "1.47 -0.42 1.24"}, "tests": [{"test": "The whole impact again in PBEsol, on the slab relaxed in that at the same lattice", "outcome": "The Cl stays, and once relaxed lies 1.2 Å above the host's top, bonded to 1 Si (2.05 Å). Nothing leaves within 255 fs. Once relaxed, the slab's remaining atoms are within 0.4 Å of their places, and no bond between them is broken or new.", "the_projectile's_greatest_depth_Å": 0.25, "the_fastest_recoil_eV": 0.89}, {"test": "The whole impact again in RPBE, on the slab relaxed in that at the same lattice", "outcome": "The Cl stays, and once relaxed lies 1.2 Å above the host's top, bonded to 1 Si (2.07 Å). Nothing leaves within 259 fs. Once relaxed, the slab's remaining atoms are within 0.5 Å of their places, and no bond between them is broken or new.", "the_projectile's_greatest_depth_Å": 0.27, "the_fastest_recoil_eV": 0.62}], "starting_structure": {"about": "36 atoms at and beneath the first contact, relaxed in r²SCAN. All places are in Cartesian Å, with x and y from the aim, and z from the host's top. The line of flight crosses x = y = 0 at z = 1.99.", "cell": [[-6.579, 11.395, 0.0], [-13.158, 0.0, 0.0], [0.0, 0.0, 21.5]], "r²SCAN_gap_on_these_k-points_eV": 3.24, "atoms": ["N -2.62 2.99 0.00", "N 3.95 -0.81 0.00", "N 0.45 -3.38 -0.46", "N 0.45 4.22 -0.46", "N 2.87 1.80 -0.53", "N -3.71 -2.00 -0.53", "Si -1.06 3.11 -0.61", "Si 2.79 0.11 -0.66", "N 0.05 1.78 -0.78", "Si 1.53 2.92 -0.90", "N -1.05 -1.08 -1.71", "Si -0.14 0.44 -1.86", "N 1.54 -0.16 -1.88", "Si -2.77 -1.41 -1.93", "Si 3.81 2.39 -1.93", "Si -0.09 -2.56 -1.94", "N -3.85 -0.08 -1.99", "N 2.73 3.72 -1.99", "N -1.28 -3.78 -2.19", "N -1.28 3.81 -2.19", "N -0.73 1.16 -3.36", "Si 2.56 -2.91 -3.39", "Si -4.02 0.89 -3.39", "N 0.87 -2.59 -3.40", "N 3.31 1.48 -3.40", "N -3.27 -2.32 -3.40", "N 3.35 -1.38 -3.42", "N -3.23 2.42 -3.42", "Si 2.35 0.03 -3.44", "Si -1.55 2.71 -3.44", "Si -0.40 0.30 -4.86", "N 1.32 0.12 -4.86", "N -1.08 -1.29 -4.86", "Si -0.04 -2.67 -4.86", "Si -2.79 -1.50 -4.86", "N -3.49 0.09 -4.86"]}, "notes_on_the_results": {"doubts": ["The total energy rose by up to 0.12 eV (2% of the impact's energy)."]}, "run_times": ["r²SCAN relaxation in VASP (123 atoms): 603 s on 32 vCPUs (Intel Xeon).", "single points of a free atom or molecule in VASP, in several spin states (r²SCAN) (1 atoms): 28 s on 16 vCPUs (AMD EPYC).", "a leg of a r²SCAN trajectory in VASP, 3 runs (124 atoms): 1,896 to 7,378 s each on 32 vCPUs (AMD EPYC, Intel Xeon).", "single points in VASP (r²SCAN, r²SCAN+rVV10, PBEsol, RPBE), 3 runs (123 to 124 atoms): 284 to 435 s each on 32 vCPUs (AMD EPYC, Intel Xeon).", "single points of a free atom or molecule in VASP, in several spin states (r²SCAN, r²SCAN+rVV10, PBEsol, RPBE) (1 atoms): 68 s on 16 vCPUs (AMD EPYC).", "r²SCAN relaxation in VASP, after an impact (124 atoms): 1,240 s on 32 vCPUs (Intel Xeon).", "r²SCAN single point in VASP, with Bader's charges by critic2 (123 atoms): 191 s on 32 vCPUs (Intel Xeon).", "PBEsol relaxation in VASP (123 atoms): 2,386 s on 32 vCPUs (AMD EPYC).", "single points of a free atom or molecule in VASP, in several spin states (PBEsol) (1 atoms): 25 s on 16 vCPUs (AMD EPYC).", "a leg of a PBEsol trajectory in VASP (124 atoms): 4,628 s on 32 vCPUs (Intel Xeon).", "PBEsol relaxation in VASP, after an impact (124 atoms): 1,158 s on 32 vCPUs (Intel Xeon).", "RPBE relaxation in VASP (123 atoms): 373 s on 32 vCPUs (Intel Xeon).", "single points of a free atom or molecule in VASP, in several spin states (RPBE) (1 atoms): 13 s on 16 vCPUs (AMD EPYC).", "a leg of a RPBE trajectory in VASP (124 atoms): 4,866 s on 32 vCPUs (AMD EPYC).", "RPBE relaxation in VASP, after an impact (124 atoms): 895 s on 32 vCPUs (Intel Xeon)."]}